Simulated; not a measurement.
{"formula": "Mg2NbB6", "space_group": "P6/mmm", "property": "orbital make-up of the electronic states", "method": {"name": "r²SCAN, with Löwdin's projections of the states", "program": "our DFT code", "known_error": "In our tests on 61 crystals, our DFT code and VASP agreed within 0.05 eV on a centre and 1 point on a share nine times in ten, but another choice of orbitals often changes a share by 10 to 60% of itself, and typically moves a centre by 0.1 eV, or by 0.3 for an early metal's d and 0.7 for a metal's p."}, "notes": ["Our DFT code projects the states on free atoms' orbitals, made orthogonal by Löwdin's method, and our own script averages over energy, so counts and shares are approximate.", "A shell's centre is the mean energy of the middle 80% of its filled states, over all its element's atoms, and its marks are the means around their 10% and 90% points. Its count includes its share of the bonds, so a formally empty shell has one too.", "Energies are from the Fermi level, and states are counted down to −17 eV. A shell may have gaps between its marks, so its centre is a mean and needn't be a level. Weight in a distant band can pull a mark far out, and the centre too.", "Densities of states are of both spins, and are converged to about 5%, except beside narrow peaks and in dips. Those at the Fermi level are averaged over about 0.1 eV, so beside a steep edge they take in its tail.", "The rest of the states lies in shells that aren't named, such as most elements' outer s, or in no orbital, as between the atoms. Most metals' empty p shells aren't projected on, so their neighbours' counts and shares take in part of that weight."], "structure": {"cell": {"a": 5.339, "c": 3.39}, "sites": [["Mg", "2c", "1/3", "2/3", 0], ["Nb", "1a", 0, 0, 0], ["B", "6k", 0.3309, 0, 0.5]], "relaxed_in": "r²SCAN", "starting_structure": "a guess, made by putting other elements into another crystal's structure, and relaxing or resizing it with learned potentials"}, "values": {"filled_shells": {"Nb 4d": {"electrons_per_atom": 4.1, "centre_eV": -3.61, "lower_mark_eV": -8.8, "upper_mark_eV": -0.7}, "B 2p": {"electrons_per_atom": 2.8, "centre_eV": -4.45, "lower_mark_eV": -9.3, "upper_mark_eV": -1.4}}, "states_at_the_fermi_level_per_eV_per_atom": 0.16, "mean_states_per_eV_per_atom_in_ranges_from_the_fermi_level": {"−1.5 to 0 eV": 0.18, "−0.3 to 0 eV": 0.19, "0 to 0.3 eV": 0.17, "0 to 1.5 eV": 0.15}, "shares_at_the_fermi_level_percent": {"B 2p": 53, "Nb 4d": 40, "the rest": 7}, "states_at_the_fermi_level_per_eV_per_atom_of_its_element": {"Nb 4d": 0.57, "B 2p": 0.13}}, "ground_state": {"method": "r²SCAN", "program": "our DFT code", "energy_above_hull_meV_per_atom": 0, "magnetic_order": "none"}, "notes_on_the_results": {"notes": ["Within 1.5 eV of the Fermi level the density of states, per eV and atom and averaged over about 0.1 eV, is highest (0.29) at −0.35 eV. It stays above half of that from −0.88 to +0.53 eV. Within 1.5 eV of the Fermi level it is lowest (0.12) at +0.60 eV."]}, "run_times": {"this_property": ["Our DFT code, r²SCAN single point with density of states (9 atoms, 704 k-points, 3,724-point k-mesh for the density of states): 19 s on 4 vCPUs (AMD EPYC)."]}}